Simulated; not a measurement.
{"formula": "Zr2Ta3Ir", "space_group": "P6_3/mmc", "property": "Bader charges", "method": {"name": "r²SCAN, with Bader's analysis of the density", "program": "our DFT code", "known_error": "In our tests on over 100 crystals, our DFT code's and VASP's mean charges of an element differed by 0.01 e in the median, and by about 0.3 e at most, in perchlorates, where our DFT code's match a calculation with all the electrons."}, "notes": ["A Bader charge is not an oxidation state: in a salt it's usually smaller, and in an alloy it also counts how the atoms share the space.", "Our own script averages the atoms' charges, and gives any maximum of the density on a bond between two like atoms of a non-metal or metalloid to those atoms.", "Electrons between the atoms, as in an electride, count as an atom's unless the density has a maximum there.", "The values leave out spin–orbit coupling."], "values": {"mean_charges_e": {"Zr": 1.37, "Ta": -0.11, "Ir": -2.42}, "mean_basin_volumes_Å3": {"Zr": 15.5, "Ta": 19.7, "Ir": 25.9}}, "structure": {"cell": {"a": 5.564, "c": 8.651}, "sites": [["Zr", "4f", "1/3", "2/3", 0.0587], ["Ta", "6h", 0.8315, 0.663, 0.25], ["Ir", "2a", 0, 0, 0]], "relaxed_in": "r²SCAN", "starting_structure": "a guess, made by putting other elements into another crystal's structure, and relaxing or resizing it with learned potentials"}, "ground_state": {"method": "r²SCAN", "program": "our DFT code", "energy_above_hull_meV_per_atom": 0, "magnetic_order": "none"}, "run_times": {"this_property": ["Our DFT code, r²SCAN single point with Bader charges (12 atoms, 486 k-points): 38 s on 4 vCPUs (AMD EPYC)."]}}